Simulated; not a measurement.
{"formula": "BiAu3O6", "space_group": "C2/m", "property": "orbital make-up of the electronic states", "method": {"name": "r²SCAN, with Löwdin's projections of the states", "program": "our DFT code", "known_error": "In our tests on 61 crystals, our DFT code and VASP agreed within 0.05 eV on a centre and 1 point on a share nine times in ten, but another choice of orbitals often changes a share by 10 to 60% of itself, and typically moves a centre by 0.1 eV, or by 0.3 for an early metal's d and 0.7 for a metal's p."}, "notes": ["Our DFT code projects the states on free atoms' orbitals, made orthogonal by Löwdin's method, and our own script averages over energy, so counts and shares are approximate.", "A shell's centre is the mean energy of the middle 80% of its filled states, over all its element's atoms, and its marks are the means around their 10% and 90% points. Its count includes its share of the bonds, so a formally empty shell has one too.", "What a shell has below the lowest energy that is counted, as in the 2s bands of N, O and F, is left out, so its count can be short.", "Energies are from the valence-band top, and states are counted down to −12 eV, or −17 for Bi 6s. A shell may have gaps between its marks, so its centre is a mean and needn't be a level. Weight in a distant band can pull a mark far out, and the centre too.", "The shares of the highest filled and the lowest empty state are means over any states that are degenerate with them. Those within 0.3 eV can differ, since a flatter band nearby can outweigh that state.", "The rest of the states lies in shells that aren't named, such as most elements' outer s, or in no orbital, as between the atoms. Most metals' empty p shells aren't projected on, so their neighbours' counts and shares take in part of that weight.", "These states are calculated without spin–orbit coupling, which would split Au 5d and Bi 6p."], "caution": "The crystal's structure or ground state is in some doubt; see the notes after the results.", "structure": {"cell": {"a": 10.255, "b": 6.961, "c": 4.102, "beta": 94.91}, "sites": [["Bi", "2a", 0, 0, 0], ["Au", "2b", 0, 0.5, 0], ["Au", "4f", 0.25, 0.25, 0.5], ["O", "4i", 0.1521, 0, 0.555], ["O", "8j", 0.1233, 0.286, 0.1115]], "relaxed_in": "r²SCAN", "starting_structure": "a guess, made by putting other elements into another crystal's structure, and relaxing or resizing it with learned potentials"}, "values": {"filled_shells": {"Bi 6s": {"electrons_per_atom": 1.9, "centre_eV": -9.08, "lower_mark_eV": -10.7, "upper_mark_eV": -1.5}, "Bi 6p": {"electrons_per_atom": 1.2, "centre_eV": -4.5, "lower_mark_eV": -7.3, "upper_mark_eV": -2.0}, "Au 5d": {"electrons_per_atom": 8.8, "centre_eV": -4.61, "lower_mark_eV": -7.4, "upper_mark_eV": -2.0}, "O 2p": {"electrons_per_atom": 4.9, "centre_eV": -4.07, "lower_mark_eV": -7.6, "upper_mark_eV": -1.2}}, "shares_within_0.3_eV_of_the_valence_band_top_percent": {"O 2p": 63, "Au 5d": 26, "Bi 6s": 7, "the rest": 3}, "shares_within_0.3_eV_of_the_conduction_band_bottom_percent": {"Au 5d": 38, "O 2p": 37, "Bi 6p": 11, "the rest": 14}, "shares_of_the_highest_filled_state_percent": {"O 2p": 62, "Au 5d": 29, "Bi 6s": 6, "the rest": 3}, "shares_of_the_lowest_empty_state_percent": {"Au 5d": 36, "O 2p": 34, "Bi 6p": 14, "the rest": 16}}, "ground_state": {"method": "r²SCAN", "program": "our DFT code", "energy_above_hull_meV_per_atom": 0, "magnetic_order": "none"}, "notes_on_the_results": {"notes": ["The remaining notes are on the crystal's structure and ground state.", "The crystal's relaxation began in space group P-1 with 10 atoms in the primitive cell, and ended within 0.03 Å of the higher symmetry of space group C2/m.", "In r²SCAN, a gap as narrow as this crystal's is often half the real one, or less."]}, "run_times": {"this_property": ["Our DFT code, r²SCAN single point with density of states (10 atoms, 175 k-points, 1,400-point k-mesh for the density of states): 29 s on 16 vCPUs (AMD EPYC)."]}}